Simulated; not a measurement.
{"material": "P-4m2 AlGaAs₂(100) [zincblende (110)] on Cc Cu₂SnS₃(010)", "family": "junctions of semiconductors and insulators", "design": {"substrate": "Cu2SnS3", "film": "AlGaAs2", "fit": 1}, "method": "One abrupt interface between two stoichiometric slabs in vacuum, at 0 K, with the film strained to the substrate. Indices are on the axes of each space group's standard setting. Each crystal was relaxed beforehand in r²SCAN+rVV10 in VASP. The learned potential PET-MAD ranked its faces and endings, and with D3 chose the arrangement, and but for magnetic metals and some other magnets set the film's thinning and inner displacements and each slab's far face, which DFT holds as they are. r²SCAN+rVV10 in our DFT code (PAW, 480 eV, dipole correction) relaxed up to 6 Å on each side of the interface, and the same atoms of each slab alone, for up to three pairs of endings. The values are those of the pair with the highest work of separation less the cost of its two cuts, which is the potential's less what the bare slabs gain in DFT. Band edges are those of the unstrained bulk crystals in HSE06, plus any spin–orbit shift from r²SCAN in VASP, lined up by the atoms' potentials in each slab's middle, and followed to the interface along any field there.", "check_against_measurements": {"summary": "The valence offsets were compared with published measurements on 103 pairs, whatever face was measured, and the conduction offsets on 40, many of them derived from measured gaps. They were 0.91 and 0.93 eV off (root mean square). Half of the valence offsets were within 0.38 eV, but 19 missed by over 1 eV, and the worst by 3.9 eV. Sorted afterwards, those with a face that is said to be made neutral by a partly filled plane, or with a warning of a field, did no better than predicting no change, and those with a gap of over 6 eV were about 1.2 eV off. The work and the dipole are unchecked. About a fifth of the library was added after this comparison: most of its magnets, ordered alloys and semimetals, every crystal of over 24 atoms, and those with Pr, Nd or a noble gas.", "properties": {"valence offset": {"bar": "missed, with a mean error in a change of 0.92 eV, against a bar of 0.35 and 1.76 for predicting no change", "least_change_taken_as_resolved": "0.95 eV"}, "conduction offset": {"bar": "missed, with a mean error in a change of 0.70 eV, against a bar of 0.35 and 1.42 for predicting no change", "least_change_taken_as_resolved": "0.95 eV"}}}, "known_limit": "Our DFT code often warns that a k-mesh, which is shifted off Γ, lacks the crystal's symmetry. For 107 bulk crystals with that warning, the HSE06 gaps were within 0.1 eV of VASP's. Its effect on the slabs is untested.", "warnings": ["Under this face, AlGaAs₂'s ordered cell has planes with unlike shares of Ga and Al, where a random alloy's are alike. So its bare levels and the values belong to this ordering and ending, and needn't be the alloy's.", "AlGaAs₂ is a small ordered cell, which stands for a crystal whose mixed atoms are usually disordered. Its gap and band edges may differ from a random one's by a few tenths of an eV.", "Nothing tests how far the two crystals would react in time, or whether this interface could be grown. Other faces, endings or oxygen contents can give very different values."], "caution": "Some of these results are doubtful; see the notes after them.", "substrate": {"formula": "Cu2SnS3", "space_group": "Cc", "lattice_lengths_A": [6.613, 11.466, 6.634], "face": "(010)", "cells_in_the_ending": 1, "outer_planes_before_relaxing": "CuSnS₂, Cu₂S₂ at 1.9 Å", "on_the_relaxed_bare_face": "each element's outermost atom lies at a depth of 0.0 Å for S, 0.7 Å for Cu and 0.8 Å for Sn", "hse06_gap_eV": 0.6, "r2scan_rvv10_gap_without_spin_orbit_coupling_eV": 0.04, "spin_orbit_coupling_included": true, "bare_ionisation_energy_eV": 5.62, "bare_electron_affinity_eV": 5.01}, "film": {"formula": "AlGaAs2", "space_group": "P-4m2", "lattice_lengths_A": [3.996, 3.996, 5.672], "face": "(100)", "cells_in_the_ending": 1, "outer_planes_before_relaxing": "AlAs, GaAs at 2.0 Å", "on_the_relaxed_bare_face": "each element's outermost atom lies at a depth of 0.0 Å for As, 0.7 Å for Al and 2.2 Å for Ga", "note": "The lattice lengths are the unstrained crystal's, and the bare levels the strained film's.", "hse06_gap_eV": 1.75, "r2scan_rvv10_gap_without_spin_orbit_coupling_eV": 1.46, "spin_orbit_coupling_included": true, "bare_ionisation_energy_eV": 5.24, "bare_electron_affinity_eV": 3.49}, "fit": "2 cells of AlGaAs₂(100) on 1 of Cu₂SnS₃(010), with [01-1] along [100], in 41.3 Å² and 96 atoms; the film is strained by −4.3% and −4.7% in the plane and +3.0% along its normal", "values": {"valence_offset_eV": -0.07, "conduction_offset_eV": 1.08, "work_of_separation_J_per_m2": 1.79, "shortest_distance_across_A": 2.29, "interface_dipole_eV": -0.45, "alignment": "between types I and II, as the two valence edges are nearly level"}, "standard_errors": {}, "definitions": {"valence_offset_eV": "The film's valence edge less the substrate's.", "conduction_offset_eV": "The film's conduction edge less the substrate's.", "work_of_separation_J_per_m2": "The energy to part the interface into two relaxed slabs, with the film still strained.", "shortest_distance_across_A": "The shortest distance between an atom of the substrate and one of the film.", "interface_dipole_eV": "How far joining raises the film's levels against the substrate's, from where a common vacuum level puts them."}, "search": ["the learned potential PET-MAD, with D3's dispersion, relaxed 64 placings of 4 pairs of endings, and has a work of separation of 1.84 J/m² for this one", "Cu₂SnS₃ ends, before relaxing and in one cell of its face, in CuSnS₂, Cu₂S₂ at 1.9 Å", "AlGaAs₂ ends, before relaxing and in one cell of its face, in AlAs, GaAs at 2.0 Å", "AlGaAs₂'s indices are on its ordered cell's axes, and its (100) is the (110) face of its parent zincblende"], "other_endings": ["in the same DFT with AlGaAs₂ ending in GaAs, AlAs at 2.0 Å, which ranks 0.29 J/m² behind: valence offset −0.22 eV, conduction offset +0.93 eV, dipole −0.47 eV and work of separation 1.51 J/m², with a bare ionisation energy of 5.36 eV for AlGaAs₂ and Ga–S nearest across (its joined cell's furthest atom, of As, moved 0.20 Å)", "in the same DFT with Cu₂SnS₃ ending in CuS, CuSnS₂ at 2.0 Å (the cut goes through a plane of Cu₂S₂, and leaves it partly filled, with CuS), which ranks 0.95 J/m² behind: valence offset +0.57 eV, conduction offset +1.72 eV, dipole +0.01 eV and work of separation 0.86 J/m², with a bare ionisation energy of 5.80 eV for Cu₂SnS₃ and As–Cu nearest across (its joined cell's furthest atom, of Cu, moved 0.67 Å; less sure, for charge in r²SCAN's own bands)"], "bonding": "shortest distance across 2.29 Å (Al–S, the film's atom first); contacts within 1.17 times their covalent radii and 0.7 Å of both atoms' shortest: Al–S 4.8 per nm² at 2.29–2.30 Å, As–Cu 2.4 per nm² at 2.36 Å, As–Sn 2.4 per nm² at 2.59 Å", "structure": {"cell_A": [[6.613, 0.0, 0.0], [2.225, 6.25, 0.0], [0.0, 0.0, 60.48]], "symbols": "Cu S S Sn S Cu Cu S Sn S S Cu Cu S S Sn S Cu Cu S Sn S S Cu Cu S S Sn S Cu Cu S Sn S S Cu Cu S S Sn S Cu Cu S Sn S S Cu Ga As Al As Ga As Al As Ga As Al As Ga As Al As Ga As Al As Ga As Al As Ga As Al As Ga As Al As Ga As Al As Ga As Al As Ga As Al As Ga As Al As", "substrate_atoms": 48, "positions_from_the_learned_potential_A": [[0.35, 0.28, 7.95], [6.77, 2.39, 7.28], [4.48, 5.66, 7.22], [4.72, 3.4, 7.9], [7.67, 5.45, 9.19], [7.72, 3.14, 9.22], [5.48, 6.21, 9.22], [3.24, 2.29, 9.42], [2.3, 6.19, 11.1], [6.59, 2.45, 11.15], [4.59, 5.48, 11.21], [4.39, 3.19, 11.2], [3.28, 0.07, 13.11], [3.48, 2.35, 13.14], [7.7, 5.59, 13.2], [1.2, 3.09, 13.24], [4.4, 5.46, 14.91], [4.47, 3.18, 15.02], [0.05, 0.06, 15.05], [6.59, 2.34, 15.17], [5.61, 6.21, 16.83], [3.29, 2.46, 16.87], [7.9, 5.48, 16.93], [7.7, 3.2, 16.97], [6.59, 0.07, 18.84], [6.79, 2.35, 18.88], [4.4, 5.59, 18.94], [4.5, 3.09, 18.97], [7.7, 5.46, 20.64], [1.17, 3.18, 20.76], [3.36, 0.06, 20.78], [3.28, 2.34, 20.9], [2.31, 6.21, 22.57], [6.59, 2.46, 22.6], [4.6, 5.48, 22.66], [4.4, 3.2, 22.7], [3.29, 0.07, 24.57], [3.49, 2.34, 24.6], [7.7, 5.58, 24.67], [1.21, 3.08, 24.68], [4.41, 5.45, 26.37], [4.48, 3.18, 26.48], [0.08, 0.06, 26.5], [6.58, 2.33, 26.59], [5.46, 6.21, 28.39], [3.32, 2.43, 28.35], [7.81, 5.45, 28.34], [1.14, 3.15, 28.34], [3.48, 0.15, 52.51], [3.35, 2.4, 53.26], [4.21, 3.02, 51.04], [4.28, 5.4, 50.86], [5.36, 6.16, 48.83], [3.21, 2.3, 48.89], [4.22, 3.02, 46.8], [4.28, 5.4, 46.8], [5.35, 6.14, 44.75], [3.19, 2.27, 44.75], [4.22, 3.02, 42.69], [4.28, 5.4, 42.69], [5.35, 6.14, 40.63], [3.19, 2.27, 40.63], [4.22, 3.02, 38.57], [4.28, 5.4, 38.57], [5.35, 6.14, 36.51], [3.19, 2.27, 36.51], [4.23, 3.0, 34.45], [4.28, 5.37, 34.49], [5.38, 6.15, 32.49], [3.18, 2.28, 32.39], [4.33, 2.93, 30.35], [4.23, 5.34, 30.48], [1.28, 3.28, 52.51], [7.77, 5.52, 53.26], [8.63, 6.14, 51.04], [6.48, 2.28, 50.86], [7.55, 3.04, 48.83], [7.63, 5.43, 48.89], [8.64, 6.14, 46.8], [6.48, 2.27, 46.8], [7.54, 3.01, 44.75], [7.61, 5.39, 44.75], [8.64, 6.14, 42.69], [6.48, 2.27, 42.69], [7.54, 3.01, 40.63], [7.61, 5.39, 40.63], [8.64, 6.14, 38.57], [6.48, 2.27, 38.57], [7.54, 3.01, 36.51], [7.61, 5.39, 36.51], [8.64, 6.13, 34.45], [6.48, 2.26, 34.46], [7.5, 2.97, 32.38], [7.62, 5.37, 32.38], [8.62, 6.24, 30.34], [6.61, 2.34, 30.24]], "relaxed_positions_A": [[0.35, 0.28, 7.95], [6.77, 2.39, 7.28], [4.48, 5.66, 7.22], [4.72, 3.4, 7.9], [7.67, 5.45, 9.19], [7.72, 3.14, 9.22], [5.48, 6.21, 9.22], [3.24, 2.29, 9.42], [2.3, 6.19, 11.1], [6.59, 2.45, 11.15], [4.59, 5.48, 11.21], [4.39, 3.19, 11.2], [3.28, 0.07, 13.11], [3.48, 2.35, 13.14], [7.7, 5.59, 13.2], [1.2, 3.09, 13.24], [4.4, 5.46, 14.91], [4.47, 3.18, 15.02], [0.05, 0.06, 15.05], [6.59, 2.34, 15.17], [5.61, 6.21, 16.83], [3.29, 2.46, 16.87], [7.9, 5.48, 16.93], [7.7, 3.2, 16.97], [6.59, 0.07, 18.84], [6.79, 2.35, 18.88], [4.4, 5.59, 18.94], [4.5, 3.09, 18.97], [7.7, 5.46, 20.64], [1.17, 3.18, 20.76], [3.36, 0.06, 20.78], [3.28, 2.34, 20.9], [2.31, 6.21, 22.57], [6.59, 2.46, 22.6], [4.6, 5.48, 22.66], [4.4, 3.2, 22.7], [3.3, 0.07, 24.57], [3.5, 2.34, 24.61], [7.71, 5.58, 24.67], [1.22, 3.08, 24.69], [4.4, 5.46, 26.36], [4.48, 3.19, 26.49], [0.07, 0.07, 26.5], [6.59, 2.34, 26.6], [5.46, 6.22, 28.37], [3.32, 2.44, 28.34], [7.8, 5.45, 28.34], [1.14, 3.15, 28.38], [3.47, 0.15, 52.54], [3.34, 2.39, 53.29], [4.21, 3.01, 51.07], [4.28, 5.4, 50.89], [5.36, 6.16, 48.86], [3.21, 2.3, 48.92], [4.22, 3.01, 46.83], [4.28, 5.39, 46.83], [5.35, 6.13, 44.78], [3.19, 2.26, 44.78], [4.22, 3.01, 42.72], [4.28, 5.39, 42.72], [5.35, 6.13, 40.66], [3.19, 2.26, 40.66], [4.22, 3.01, 38.6], [4.28, 5.39, 38.6], [5.35, 6.13, 36.54], [3.19, 2.26, 36.54], [4.23, 2.99, 34.47], [4.28, 5.37, 34.5], [5.38, 6.15, 32.49], [3.18, 2.28, 32.4], [4.31, 2.93, 30.34], [4.24, 5.34, 30.48], [1.28, 3.27, 52.54], [7.76, 5.51, 53.29], [8.63, 6.13, 51.07], [6.48, 2.27, 50.89], [7.55, 3.03, 48.86], [7.63, 5.42, 48.92], [8.64, 6.14, 46.83], [6.48, 2.27, 46.83], [7.54, 3.0, 44.78], [7.61, 5.38, 44.78], [8.64, 6.14, 42.72], [6.48, 2.27, 42.72], [7.54, 3.0, 40.66], [7.61, 5.38, 40.66], [8.64, 6.14, 38.6], [6.48, 2.27, 38.6], [7.54, 3.0, 36.54], [7.61, 5.38, 36.54], [8.64, 6.13, 34.47], [6.49, 2.26, 34.49], [7.49, 2.97, 32.4], [7.62, 5.36, 32.39], [8.61, 6.23, 30.34], [6.59, 2.33, 30.26]], "largest_force_eV_per_A": 0.016}, "notes_on_the_results": {"warnings": ["r²SCAN all but closes Cu₂SnS₃'s gap, so its edges are less sure."]}, "run_times": ["structure search with the learned potential PET-MAD and D3 (96 atoms): 174 s on 16 vCPUs (Intel Xeon).", "r²SCAN+rVV10 potentials and edges of a bulk crystal in our DFT code, 2 runs (4 to 12 atoms): 7 to 27 s each on 16 vCPUs (Intel Xeon).", "HSE06 band edges of a bulk crystal in our DFT code, 2 runs (4 to 12 atoms): 9 to 27 s each on 16 vCPUs (AMD EPYC).", "r²SCAN+rVV10 relaxation of a slab in our DFT code, 7 runs (48 to 96 atoms): 51 to 616 s each on 16 vCPUs (AMD EPYC, Intel Xeon).", "r²SCAN+rVV10 single point of a slab in our DFT code, 7 runs (48 to 96 atoms): 26 to 186 s each on 16 vCPUs (AMD EPYC)."]}